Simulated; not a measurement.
{"material": "F-43m BN(110) on P2₁2₁2₁ Ag₂SiO₃(011)", "family": "junctions of semiconductors and insulators", "design": {"substrate": "Ag2SiO3", "film": "BN F-43m", "fit": 1}, "method": "One abrupt interface between two stoichiometric slabs in vacuum, at 0 K, with the film strained to the substrate. Indices are on the axes of each space group's standard setting. Each crystal was relaxed beforehand in r²SCAN+rVV10 in VASP. The learned potential PET-MAD ranked its faces and endings, and with D3 chose the arrangement, and but for magnetic metals and some other magnets set the film's thinning and inner displacements and each slab's far face, which DFT holds as they are. r²SCAN+rVV10 in our DFT code (PAW, 480 eV, dipole correction) relaxed up to 6 Å on each side of the interface, and the same atoms of each slab alone, for up to three pairs of endings. The values are those of the pair with the highest work of separation less the cost of its two cuts, which is the potential's less what the bare slabs gain in DFT. Band edges are those of the unstrained bulk crystals in HSE06, plus any spin–orbit shift from r²SCAN in VASP, lined up by the atoms' potentials in each slab's middle, and followed to the interface along any field there.", "check_against_measurements": {"summary": "The valence offsets were compared with published measurements on 103 pairs, whatever face was measured, and the conduction offsets on 40, many of them derived from measured gaps. They were 0.91 and 0.93 eV off (root mean square). Half of the valence offsets were within 0.38 eV, but 19 missed by over 1 eV, and the worst by 3.9 eV. Sorted afterwards, those with a face that is said to be made neutral by a partly filled plane, or with a warning of a field, did no better than predicting no change, and those with a gap of over 6 eV were about 1.2 eV off. The work and the dipole are unchecked. About a fifth of the library was added after this comparison: most of its magnets, ordered alloys and semimetals, every crystal of over 24 atoms, and those with Pr, Nd or a noble gas.", "properties": {"valence offset": {"bar": "missed, with a mean error in a change of 0.92 eV, against a bar of 0.35 and 1.76 for predicting no change", "least_change_taken_as_resolved": "0.95 eV"}, "conduction offset": {"bar": "missed, with a mean error in a change of 0.70 eV, against a bar of 0.35 and 1.42 for predicting no change", "least_change_taken_as_resolved": "0.95 eV"}}}, "known_limit": "Our DFT code often warns that a k-mesh, which is shifted off Γ, lacks the crystal's symmetry. For 107 bulk crystals with that warning, the HSE06 gaps were within 0.1 eV of VASP's. Its effect on the slabs is untested.", "warnings": ["Nothing tests how far the two crystals would react in time, or whether this interface could be grown. Other faces, endings or oxygen contents can give very different values."], "caution": "Some of these results are doubtful; see the notes after them.", "substrate": {"formula": "Ag2SiO3", "space_group": "P2_12_12_1", "lattice_lengths_A": [4.551, 6.998, 9.953], "face": "(011)", "cells_in_the_ending": 1, "outer_planes_before_relaxing": "Ag, Ag at 0.4 Å, O₂ at 1.0 Å, AgO at 1.3 Å (the cut goes through a plane of Ag₂, and leaves it partly filled, with Ag)", "on_the_relaxed_bare_face": "each element's outermost atom lies at a depth of 0.0 Å for Ag, 0.3 Å for O and 1.1 Å for Si", "hse06_gap_eV": 2.02, "r2scan_rvv10_gap_without_spin_orbit_coupling_eV": 0.99, "spin_orbit_coupling_included": true, "bare_ionisation_energy_eV": 6.21, "bare_electron_affinity_eV": 4.19}, "film": {"formula": "BN", "space_group": "F-43m", "lattice_lengths_A": [3.611, 3.611, 3.611], "face": "(110)", "cells_in_the_ending": 1, "outer_planes_before_relaxing": "BN, BN at 1.3 Å, BN at 2.6 Å", "on_the_relaxed_bare_face": "each element's outermost atom lies at a depth of 0.0 Å for N and 0.2 Å for B", "note": "The lattice lengths are the unstrained crystal's, and the bare levels the strained film's.", "hse06_gap_eV": 5.79, "r2scan_rvv10_gap_without_spin_orbit_coupling_eV": 4.96, "spin_orbit_coupling_included": false, "bare_ionisation_energy_eV": 7.94, "bare_electron_affinity_eV": 2.15}, "fit": "6 cells of BN(110) on 1 of Ag₂SiO₃(011), with [1-1-2] along [100], in 55.4 Å² and 228 atoms; the film is strained by +2.9% and −2.7% in the plane and +0.0% along its normal", "values": {"valence_offset_eV": 0.26, "conduction_offset_eV": 4.03, "work_of_separation_J_per_m2": 1.28, "shortest_distance_across_A": 1.53, "interface_dipole_eV": 1.98, "alignment": "staggered (type II), with the lower conduction edge in Ag₂SiO₃ and the higher valence edge in BN"}, "standard_errors": {}, "definitions": {"valence_offset_eV": "The film's valence edge less the substrate's.", "conduction_offset_eV": "The film's conduction edge less the substrate's.", "work_of_separation_J_per_m2": "The energy to part the interface into two relaxed slabs, with the film still strained.", "shortest_distance_across_A": "The shortest distance between an atom of the substrate and one of the film.", "interface_dipole_eV": "How far joining raises the film's levels against the substrate's, from where a common vacuum level puts them."}, "search": ["the learned potential PET-MAD, with D3's dispersion, relaxed 96 placings of 3 pairs of endings, and has a work of separation of 1.42 J/m² for this one", "Ag₂SiO₃ ends, before relaxing and in one cell of its face, in Ag, Ag at 0.4 Å, O₂ at 1.0 Å, AgO at 1.3 Å (the cut goes through a plane of Ag₂, and leaves it partly filled, with Ag)", "BN ends, before relaxing and in one cell of its face, in BN, BN at 1.3 Å, BN at 2.6 Å"], "other_endings": ["in the same DFT with Ag₂SiO₃ ending in Ag, Ag at 0.4 Å, O₂ at 1.4 Å, AgO at 1.7 Å (the cut goes through a plane of Ag₂, and leaves it partly filled, with Ag), which ranks 0.55 J/m² behind: valence offset −2.68 eV, conduction offset +1.09 eV, dipole −0.22 eV and work of separation 0.75 J/m², with a bare ionisation energy of 5.48 eV for Ag₂SiO₃ and N–Ag nearest across (its joined cell's furthest atom, of Ag, moved 0.87 Å)", "in the same DFT with Ag₂SiO₃ ending in Ag, Ag at 0.4 Å, O₂ at 1.4 Å, AgO at 1.7 Å (the cut goes through a plane of Ag₂, and leaves it partly filled, with Ag), which ranks 0.62 J/m² behind: valence offset −2.67 eV, conduction offset +1.10 eV, dipole −0.22 eV and work of separation 0.67 J/m², with a bare ionisation energy of 5.49 eV for Ag₂SiO₃ and N–Ag nearest across (its joined cell's furthest atom, of Ag, moved 0.98 Å)"], "bonding": "shortest distance across 1.53 Å (B–O, the film's atom first); contacts within 1.17 times their covalent radii and 0.7 Å of both atoms' shortest: B–O 3.6 per nm² at 1.53–1.56 Å, N–Ag 7.2 per nm² at 2.19–2.47 Å, B–Ag 5.4 per nm² at 2.37–2.66 Å", "structure": {"cell_A": [[4.551, 0.0, 0.0], [0.0, 12.166, 0.0], [0.0, 0.0, 50.4]], "symbols": "Ag Ag O O O Ag Si Ag O O Si O O Si O O Ag Si Ag O O O Ag Ag Ag Ag O O O Ag Si Ag O O Si O O Si O O Ag Si Ag O O O Ag Ag Ag Ag O O O Ag Si Ag O O Si O O Si O O Ag Si Ag O O O Ag Ag Ag Ag O O O Ag Si Ag O O Si O O Si O O Ag Si Ag O O O Ag Ag B N B N B N B N B N B N B N B N B N B N B N B N B N B N B N B N B N B N B N B N B N B N B N B N B N B N B N B N B N B N B N B N B N B N B N B N B N B N B N B N B N B N B N B N B N B N B N B N B N B N B N B N B N B N B N B N B N B N B N B N B N B N B N B N B N B N", "substrate_atoms": 96, "positions_from_the_learned_potential_A": [[0.29, 8.11, 7.2], [4.37, 3.55, 7.22], [4.25, 0.27, 7.46], [0.98, 10.03, 7.52], [0.19, 6.08, 7.56], [2.68, 1.46, 8.01], [0.28, 11.23, 8.33], [2.41, 8.59, 8.71], [1.28, 2.84, 8.84], [3.0, 4.78, 8.82], [4.19, 5.88, 9.05], [1.41, 11.86, 9.4], [3.71, 10.57, 9.39], [1.9, 4.03, 9.76], [0.74, 5.16, 10.06], [3.62, 7.14, 9.91], [4.43, 1.77, 10.23], [2.54, 11.18, 10.37], [0.46, 8.57, 10.84], [2.54, 3.5, 11.13], [3.2, 0.21, 11.25], [1.94, 10.04, 11.33], [2.4, 6.65, 11.85], [1.83, 1.54, 12.28], [4.1, 4.4, 12.29], [0.1, 11.48, 12.66], [4.14, 8.02, 13.13], [0.93, 5.72, 13.39], [0.41, 2.53, 13.55], [2.72, 9.54, 13.63], [0.23, 6.97, 14.16], [2.18, 4.15, 14.44], [1.35, 11.02, 14.49], [3.18, 0.79, 14.5], [4.32, 1.92, 14.88], [1.38, 7.71, 15.09], [3.65, 6.38, 15.2], [2.04, 0.0, 15.41], [0.9, 1.13, 15.79], [3.62, 3.07, 15.8], [4.45, 9.94, 15.85], [2.51, 7.12, 16.14], [0.45, 4.55, 16.67], [2.69, 11.56, 16.75], [3.2, 8.37, 16.91], [1.86, 6.07, 17.16], [2.37, 2.6, 17.63], [1.83, 9.69, 18.01], [4.1, 0.38, 18.01], [0.1, 7.46, 18.39], [4.14, 3.99, 18.86], [0.93, 1.69, 19.11], [0.41, 10.67, 19.27], [2.72, 5.52, 19.35], [0.23, 2.94, 19.88], [2.18, 0.12, 20.16], [1.35, 6.99, 20.22], [3.18, 8.93, 20.23], [4.32, 10.06, 20.61], [1.38, 3.68, 20.81], [3.65, 2.35, 20.93], [2.04, 8.15, 21.14], [0.9, 9.27, 21.52], [3.62, 11.21, 21.52], [4.45, 5.91, 21.58], [2.51, 3.09, 21.86], [0.45, 0.52, 22.39], [2.69, 7.54, 22.47], [3.2, 4.35, 22.63], [1.86, 2.04, 22.89], [2.37, 10.75, 23.36], [1.83, 5.66, 23.73], [4.1, 8.52, 23.73], [0.01, 3.43, 24.09], [0.01, 0.18, 25.4], [1.08, 9.92, 24.95], [0.22, 6.51, 24.84], [2.68, 1.12, 24.77], [0.62, 11.04, 26.06], [2.17, 8.25, 25.86], [1.25, 2.78, 25.74], [2.97, 4.79, 25.88], [4.16, 5.88, 26.18], [1.85, 11.5, 27.08], [4.07, 10.23, 27.02], [1.85, 3.91, 26.72], [0.7, 5.05, 27.08], [3.57, 7.11, 27.08], [4.03, 1.93, 27.11], [3.0, 10.88, 28.08], [0.38, 8.45, 28.34], [2.44, 3.28, 28.07], [3.83, 11.92, 29.01], [2.33, 9.75, 29.04], [2.12, 6.33, 28.53], [1.53, 1.38, 28.87], [0.22, 8.27, 42.98], [0.44, 9.67, 43.2], [4.16, 10.19, 41.98], [2.67, 9.67, 41.97], [1.89, 10.19, 40.64], [0.37, 9.68, 40.66], [4.17, 10.18, 39.39], [2.65, 9.68, 39.39], [0.37, 8.15, 38.12], [0.37, 9.68, 38.12], [4.17, 10.18, 36.84], [2.65, 9.68, 36.84], [1.89, 10.18, 35.56], [0.37, 9.68, 35.56], [4.17, 10.18, 34.29], [2.65, 9.68, 34.29], [1.89, 10.19, 32.99], [0.37, 9.69, 33.02], [4.14, 10.2, 31.67], [2.65, 9.69, 31.7], [1.78, 10.25, 30.35], [0.39, 9.65, 30.49], [1.73, 10.29, 42.98], [1.95, 11.7, 43.2], [1.13, 0.05, 41.98], [4.19, 11.7, 41.97], [3.41, 0.05, 40.64], [1.89, 11.71, 40.66], [1.13, 0.04, 39.39], [4.17, 11.71, 39.39], [1.89, 10.18, 38.12], [1.89, 11.71, 38.12], [1.13, 0.04, 36.84], [4.17, 11.71, 36.84], [3.41, 0.04, 35.56], [1.89, 11.71, 35.56], [1.13, 0.04, 34.29], [4.17, 11.71, 34.29], [3.4, 0.03, 32.99], [1.89, 11.71, 33.01], [1.12, 0.03, 31.68], [4.17, 11.71, 31.69], [3.32, 0.1, 30.39], [1.88, 11.75, 30.47], [0.22, 2.18, 42.98], [0.44, 3.59, 43.2], [4.16, 4.1, 41.98], [2.67, 3.59, 41.97], [1.89, 4.1, 40.64], [0.37, 3.6, 40.66], [4.17, 4.1, 39.39], [2.65, 3.6, 39.39], [0.37, 2.07, 38.12], [0.37, 3.6, 38.12], [4.17, 4.1, 36.84], [2.65, 3.6, 36.84], [1.89, 4.1, 35.56], [0.37, 3.6, 35.56], [4.17, 4.1, 34.29], [2.65, 3.6, 34.29], [1.89, 4.1, 33.04], [0.37, 3.6, 33.03], [4.17, 4.1, 31.73], [2.67, 3.59, 31.73], [1.74, 4.17, 30.71], [0.43, 3.6, 30.51], [3.25, 0.16, 42.98], [3.47, 1.56, 43.2], [2.65, 2.08, 41.98], [1.15, 1.56, 41.97], [0.37, 2.07, 40.64], [3.41, 1.57, 40.66], [2.65, 2.07, 39.39], [1.13, 1.57, 39.39], [3.41, 0.04, 38.12], [3.41, 1.57, 38.12], [2.65, 2.07, 36.84], [1.13, 1.57, 36.84], [0.37, 2.07, 35.56], [3.41, 1.57, 35.56], [2.65, 2.07, 34.29], [1.13, 1.57, 34.29], [0.37, 2.06, 33.03], [3.41, 1.57, 33.03], [2.65, 2.06, 31.72], [1.14, 1.57, 31.74], [0.21, 2.18, 30.69], [3.45, 1.6, 30.52], [1.73, 4.21, 42.98], [1.95, 5.61, 43.2], [1.13, 6.13, 41.98], [4.19, 5.62, 41.97], [3.41, 6.13, 40.64], [1.89, 5.63, 40.66], [1.13, 6.13, 39.39], [4.17, 5.63, 39.39], [1.89, 4.1, 38.12], [1.89, 5.63, 38.12], [1.13, 6.13, 36.84], [4.17, 5.63, 36.84], [3.41, 6.13, 35.56], [1.89, 5.63, 35.56], [1.13, 6.13, 34.29], [4.17, 5.63, 34.29], [3.41, 6.14, 33.06], [1.89, 5.63, 33.03], [1.13, 6.14, 31.75], [4.2, 5.61, 31.75], [3.28, 6.22, 30.76], [1.96, 5.6, 30.53], [3.25, 6.24, 42.98], [3.47, 7.64, 43.2], [2.65, 8.16, 41.98], [1.15, 7.65, 41.97], [0.37, 8.16, 40.64], [3.41, 7.66, 40.66], [2.65, 8.15, 39.39], [1.13, 7.65, 39.39], [3.41, 6.13, 38.12], [3.41, 7.65, 38.12], [2.65, 8.15, 36.84], [1.13, 7.65, 36.84], [0.37, 8.15, 35.56], [3.41, 7.65, 35.56], [2.65, 8.15, 34.29], [1.13, 7.65, 34.29], [0.37, 8.17, 33.04], [3.41, 7.66, 33.03], [2.63, 8.19, 31.71], [1.15, 7.65, 31.74], [0.22, 8.25, 30.72], [3.47, 7.61, 30.53]], "relaxed_positions_A": [[0.29, 8.11, 7.2], [4.37, 3.55, 7.22], [4.25, 0.27, 7.46], [0.98, 10.03, 7.52], [0.19, 6.08, 7.56], [2.68, 1.46, 8.01], [0.28, 11.23, 8.33], [2.41, 8.59, 8.71], [1.28, 2.84, 8.84], [3.0, 4.78, 8.82], [4.19, 5.88, 9.05], [1.41, 11.86, 9.4], [3.71, 10.57, 9.39], [1.9, 4.03, 9.76], [0.74, 5.16, 10.06], [3.62, 7.14, 9.91], [4.43, 1.77, 10.23], [2.54, 11.18, 10.37], [0.46, 8.57, 10.84], [2.54, 3.5, 11.13], [3.2, 0.21, 11.25], [1.94, 10.04, 11.33], [2.4, 6.65, 11.85], [1.83, 1.54, 12.28], [4.1, 4.4, 12.29], [0.1, 11.48, 12.66], [4.14, 8.02, 13.13], [0.93, 5.72, 13.39], [0.41, 2.53, 13.55], [2.72, 9.54, 13.63], [0.23, 6.97, 14.16], [2.18, 4.15, 14.44], [1.35, 11.02, 14.49], [3.18, 0.79, 14.5], [4.32, 1.92, 14.88], [1.38, 7.71, 15.09], [3.65, 6.38, 15.2], [2.04, 0.0, 15.41], [0.9, 1.13, 15.79], [3.62, 3.07, 15.8], [4.45, 9.94, 15.85], [2.51, 7.12, 16.14], [0.45, 4.55, 16.67], [2.69, 11.56, 16.75], [3.2, 8.37, 16.91], [1.86, 6.07, 17.16], [2.37, 2.6, 17.63], [1.83, 9.69, 18.01], [4.1, 0.38, 18.01], [0.1, 7.46, 18.39], [4.14, 3.99, 18.86], [0.93, 1.69, 19.11], [0.41, 10.67, 19.27], [2.72, 5.52, 19.35], [0.23, 2.94, 19.88], [2.18, 0.12, 20.16], [1.35, 6.99, 20.22], [3.18, 8.93, 20.23], [4.32, 10.06, 20.61], [1.38, 3.68, 20.81], [3.65, 2.35, 20.93], [2.04, 8.15, 21.14], [0.9, 9.27, 21.52], [3.62, 11.21, 21.52], [4.45, 5.91, 21.58], [2.51, 3.09, 21.86], [0.45, 0.52, 22.39], [2.69, 7.54, 22.47], [3.2, 4.35, 22.63], [1.86, 2.04, 22.89], [2.37, 10.75, 23.36], [1.83, 5.66, 23.73], [4.1, 8.52, 23.73], [0.02, 3.37, 24.07], [-0.04, 0.11, 24.95], [1.04, 9.86, 24.88], [0.12, 6.44, 24.75], [2.66, 1.25, 24.98], [0.49, 11.07, 25.85], [2.09, 8.24, 25.85], [1.16, 2.74, 25.83], [2.91, 4.76, 25.83], [4.08, 5.87, 26.12], [1.65, 11.56, 26.94], [3.85, 10.35, 26.74], [1.78, 3.94, 26.74], [0.62, 5.07, 27.03], [3.49, 7.1, 27.0], [4.0, 2.01, 27.32], [2.85, 10.94, 27.91], [0.13, 8.64, 28.17], [2.39, 3.4, 28.11], [3.78, 11.91, 28.81], [2.3, 9.74, 28.85], [1.81, 6.58, 28.45], [1.57, 1.35, 28.77], [0.2, 8.21, 42.85], [0.42, 9.62, 43.07], [4.15, 10.14, 41.85], [2.66, 9.62, 41.83], [1.88, 10.13, 40.51], [0.36, 9.63, 40.52], [4.16, 10.13, 39.26], [2.64, 9.63, 39.26], [0.36, 8.1, 37.98], [0.36, 9.63, 37.98], [4.16, 10.13, 36.7], [2.64, 9.63, 36.7], [1.88, 10.13, 35.43], [0.36, 9.63, 35.43], [4.16, 10.13, 34.15], [2.64, 9.63, 34.15], [1.88, 10.14, 32.84], [0.35, 9.63, 32.87], [4.12, 10.15, 31.52], [2.64, 9.63, 31.53], [1.78, 10.19, 30.23], [0.39, 9.58, 30.32], [1.72, 10.24, 42.85], [1.94, 11.64, 43.07], [1.12, -0.0, 41.85], [4.18, 11.65, 41.83], [3.39, -0.01, 40.51], [1.88, 11.66, 40.52], [1.12, -0.01, 39.26], [4.16, 11.66, 39.26], [1.88, 10.13, 37.98], [1.88, 11.66, 37.98], [1.12, -0.01, 36.7], [4.16, 11.66, 36.7], [3.4, -0.01, 35.43], [1.88, 11.66, 35.43], [1.12, -0.01, 34.15], [4.16, 11.66, 34.15], [3.39, -0.01, 32.85], [1.87, 11.65, 32.87], [1.11, -0.01, 31.54], [4.16, 11.66, 31.54], [3.32, 0.06, 30.27], [1.87, 11.7, 30.32], [0.2, 2.13, 42.85], [0.42, 3.53, 43.07], [4.15, 4.05, 41.85], [2.66, 3.54, 41.83], [1.88, 4.05, 40.51], [0.36, 3.55, 40.52], [4.16, 4.05, 39.26], [2.64, 3.55, 39.26], [0.36, 2.02, 37.98], [0.36, 3.55, 37.98], [4.16, 4.05, 36.7], [2.64, 3.55, 36.7], [1.88, 4.05, 35.43], [0.36, 3.55, 35.43], [4.16, 4.05, 34.15], [2.64, 3.55, 34.15], [1.88, 4.04, 32.9], [0.36, 3.55, 32.89], [4.15, 4.05, 31.58], [2.66, 3.54, 31.59], [1.74, 4.12, 30.55], [0.42, 3.56, 30.36], [3.24, 0.1, 42.85], [3.46, 1.5, 43.07], [2.64, 2.02, 41.85], [1.14, 1.51, 41.83], [0.36, 2.02, 40.51], [3.4, 1.52, 40.52], [2.64, 2.02, 39.26], [1.12, 1.52, 39.26], [3.4, -0.01, 37.98], [3.4, 1.52, 37.98], [2.64, 2.02, 36.7], [1.12, 1.52, 36.7], [0.36, 2.02, 35.43], [3.4, 1.52, 35.43], [2.64, 2.02, 34.15], [1.12, 1.52, 34.15], [0.36, 2.02, 32.9], [3.39, 1.52, 32.89], [2.64, 2.02, 31.58], [1.13, 1.52, 31.6], [0.22, 2.14, 30.55], [3.44, 1.56, 30.37], [1.72, 4.16, 42.85], [1.94, 5.56, 43.07], [1.12, 6.08, 41.85], [4.18, 5.57, 41.83], [3.39, 6.08, 40.51], [1.88, 5.58, 40.52], [1.12, 6.07, 39.26], [4.16, 5.57, 39.26], [1.88, 4.05, 37.98], [1.88, 5.57, 37.98], [1.12, 6.07, 36.7], [4.16, 5.57, 36.7], [3.4, 6.07, 35.43], [1.88, 5.57, 35.43], [1.12, 6.07, 34.15], [4.16, 5.57, 34.15], [3.39, 6.09, 32.92], [1.88, 5.57, 32.89], [1.12, 6.08, 31.61], [4.19, 5.56, 31.61], [3.29, 6.16, 30.62], [1.96, 5.55, 30.38], [3.24, 6.19, 42.85], [3.46, 7.59, 43.07], [2.64, 8.11, 41.85], [1.14, 7.59, 41.83], [0.36, 8.1, 40.51], [3.4, 7.6, 40.52], [2.64, 8.1, 39.26], [1.12, 7.6, 39.26], [3.4, 6.07, 37.98], [3.4, 7.6, 37.98], [2.64, 8.1, 36.7], [1.12, 7.6, 36.7], [0.36, 8.1, 35.43], [3.4, 7.6, 35.43], [2.64, 8.1, 34.15], [1.12, 7.6, 34.15], [0.35, 8.12, 32.91], [3.39, 7.61, 32.89], [2.62, 8.14, 31.57], [1.15, 7.59, 31.59], [0.23, 8.19, 30.58], [3.47, 7.54, 30.37]], "largest_force_eV_per_A": 0.157}, "notes_on_the_results": {"warnings": ["Ag₂SiO₃'s bare levels, and so the dipole, are those of its partly filled plane, and may be far from a real surface's. So may the line-up, where the crystals hardly bond."]}, "run_times": ["structure search with the learned potential PET-MAD and D3 (228 atoms): 1,134 s on 16 vCPUs (AMD EPYC).", "r²SCAN+rVV10 potentials and edges of a bulk crystal in our DFT code, 2 runs (2 to 24 atoms): 5 to 16 s each on 16 vCPUs (AMD EPYC).", "HSE06 band edges of a bulk crystal in our DFT code (24 atoms): 9 s on 60 vCPUs (AMD EPYC).", "HSE06 band edges of a bulk crystal in our DFT code (2 atoms): 6 s on 16 vCPUs (AMD EPYC).", "r²SCAN+rVV10 relaxation of a slab in our DFT code, 9 runs (96 to 228 atoms): 117 to 2,897 s each on 16 vCPUs (AMD EPYC, Intel Xeon).", "r²SCAN+rVV10 single point of a slab in our DFT code, 7 runs (96 to 228 atoms): 58 to 527 s each on 16 vCPUs (AMD EPYC, Intel Xeon)."]}